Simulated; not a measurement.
{"series": "On the (111) face of a bixbyite oxide, CF₄ hands one F to a metal atom, while the rest of it bonds to an O atom", "what_changes": "the compound", "about": "These values are gathered from the members' own records, and the series may have further members that aren't given here. A pair of members is compared in the methods that have both. The methods disagree on it if two put it in opposite orders, each by more than any stated margin, and it's otherwise too close to tell if one is within that margin. Signs are counted likewise. A percentage is null where the mean size is within the margin. Agreement between methods doesn't show that they're right.", "quantities": [{"quantity": "the adsorption energy, in eV", "methods_and_checks": ["A model of a step in thermal atomic layer etching. Materials and reagents are varied systematically, so this pair needn't be a known or workable etch. A star marks what is bound to the surface. Each gas is the one written molecule, though some would condense or form dimers, as those of Al and Ga do strongly. Plane-wave PAW DFT on slabs in the DFT code, with no zero-point terms. A learned potential proposed the structures, r²SCAN+rVV10 converged them, and any other method is a single point on those. This sort of step hasn't been checked against measurements on surfaces. RPBE has no dispersion term, so can put a state that dispersion binds, as it does a large adsorbed molecule, far too high. The methods' agreement is therefore also counted without it. A search with twice the effort and another seed led DFT to a highest saddle or a product over 0.1 eV lower in 8 of 28 repeated cases (by up to 1.19 eV), and to another sort of outcome in 3. On bare oxides alone, it found a lower one in 4 of 7. Products in which the halogen has also taken the site of one of the surface's O weren't sought, so the series leave out the few that turned up. "], "members": [{"member": "In₂O₃", "note": "O* + CF₄ → O–CF₃* + F*. The ligand lands beside the reacting atom.", "r²SCAN+rVV10": -0.36, "HSE06-D3(BJ)": -0.24, "rev-vdW-DF2": -0.21, "RPBE": 0.2, "ωB97M-V": -0.34}, {"member": "Y₂O₃", "note": "O* + CF₄ → O–CF₃* + F*. The ligand lands beside the reacting atom.", "r²SCAN+rVV10": -0.42, "HSE06-D3(BJ)": -0.31, "rev-vdW-DF2": -0.28, "RPBE": 0.18, "ωB97M-V": -0.4}], "agreement": {"margin": 0.03, "all methods but RPBE": {"on_each_member's_sign": {"agree": 2, "disagree": 0}, "on_each_pair's_order": {"agree": 1, "disagree": 0}}, "all methods": {"on_each_member's_sign": {"agree": 0, "disagree": 2}, "on_each_pair's_order": {"agree": 0, "disagree": 0, "too_close_to_tell": 1}}, "HSE06-D3(BJ) against r²SCAN+rVV10": {"on_each_member's_sign": {"agree": 2, "disagree": 0}, "on_each_pair's_order": {"agree": 1, "disagree": 0}, "mean_difference": 0.115, "mean_absolute_difference_as_percent_of_the_mean_size": 29.5, "mean_absolute_difference_in_changes_between_members_as_percent_of_their_mean_size": 16.7}, "rev-vdW-DF2 against r²SCAN+rVV10": {"on_each_member's_sign": {"agree": 2, "disagree": 0}, "on_each_pair's_order": {"agree": 1, "disagree": 0}, "mean_difference": 0.145, "mean_absolute_difference_as_percent_of_the_mean_size": 37.2, "mean_absolute_difference_in_changes_between_members_as_percent_of_their_mean_size": 16.7}, "ωB97M-V against r²SCAN+rVV10": {"on_each_member's_sign": {"agree": 2, "disagree": 0}, "on_each_pair's_order": {"agree": 1, "disagree": 0}, "mean_difference": 0.02, "mean_absolute_difference_as_percent_of_the_mean_size": 5.1, "mean_absolute_difference_in_changes_between_members_as_percent_of_their_mean_size": 0.0}, "RPBE against r²SCAN+rVV10": {"on_each_member's_sign": {"agree": 0, "disagree": 2}, "on_each_pair's_order": {"agree": 0, "disagree": 0, "too_close_to_tell": 1}, "mean_difference": 0.58, "mean_absolute_difference_as_percent_of_the_mean_size": 148.7, "mean_absolute_difference_in_changes_between_members_as_percent_of_their_mean_size": 66.7}}}, {"quantity": "the reaction energy, in eV", "methods_and_checks": ["A model of a step in thermal atomic layer etching. Materials and reagents are varied systematically, so this pair needn't be a known or workable etch. A star marks what is bound to the surface. Each gas is the one written molecule, though some would condense or form dimers, as those of Al and Ga do strongly. Plane-wave PAW DFT on slabs in the DFT code, with no zero-point terms. A learned potential proposed the structures, r²SCAN+rVV10 converged them, and any other method is a single point on those. This sort of step hasn't been checked against measurements on surfaces. RPBE has no dispersion term, so can put a state that dispersion binds, as it does a large adsorbed molecule, far too high. The methods' agreement is therefore also counted without it. A search with twice the effort and another seed led DFT to a highest saddle or a product over 0.1 eV lower in 8 of 28 repeated cases (by up to 1.19 eV), and to another sort of outcome in 3. On bare oxides alone, it found a lower one in 4 of 7. Products in which the halogen has also taken the site of one of the surface's O weren't sought, so the series leave out the few that turned up. "], "members": [{"member": "In₂O₃", "note": "O* + CF₄ → O–CF₃* + F*. It's to the lowest product that was found, and not the path's own. In that product the ligand is mainly on another metal atom than the reacting one.", "r²SCAN+rVV10": -2.32, "HSE06-D3(BJ)": -2.14, "rev-vdW-DF2": -1.96, "RPBE": -1.31, "ωB97M-V": -2.39}, {"member": "Y₂O₃", "note": "O* + CF₄ → O–CF₃* + F*. The ligand lands beside the reacting atom.", "r²SCAN+rVV10": -3.43, "HSE06-D3(BJ)": -3.23, "rev-vdW-DF2": -3.16, "RPBE": -2.52, "ωB97M-V": -3.47}], "agreement": {"margin": 0.03, "all methods but RPBE": {"on_each_member's_sign": {"agree": 2, "disagree": 0}, "on_each_pair's_order": {"agree": 1, "disagree": 0}}, "all methods": {"on_each_member's_sign": {"agree": 2, "disagree": 0}, "on_each_pair's_order": {"agree": 1, "disagree": 0}}, "HSE06-D3(BJ) against r²SCAN+rVV10": {"on_each_member's_sign": {"agree": 2, "disagree": 0}, "on_each_pair's_order": {"agree": 1, "disagree": 0}, "mean_difference": 0.19, "mean_absolute_difference_as_percent_of_the_mean_size": 6.6, "mean_absolute_difference_in_changes_between_members_as_percent_of_their_mean_size": 1.8}, "rev-vdW-DF2 against r²SCAN+rVV10": {"on_each_member's_sign": {"agree": 2, "disagree": 0}, "on_each_pair's_order": {"agree": 1, "disagree": 0}, "mean_difference": 0.315, "mean_absolute_difference_as_percent_of_the_mean_size": 11.0, "mean_absolute_difference_in_changes_between_members_as_percent_of_their_mean_size": 8.1}, "ωB97M-V against r²SCAN+rVV10": {"on_each_member's_sign": {"agree": 2, "disagree": 0}, "on_each_pair's_order": {"agree": 1, "disagree": 0}, "mean_difference": -0.055, "mean_absolute_difference_as_percent_of_the_mean_size": 1.9, "mean_absolute_difference_in_changes_between_members_as_percent_of_their_mean_size": 2.7}, "RPBE against r²SCAN+rVV10": {"on_each_member's_sign": {"agree": 2, "disagree": 0}, "on_each_pair's_order": {"agree": 1, "disagree": 0}, "mean_difference": 0.96, "mean_absolute_difference_as_percent_of_the_mean_size": 33.4, "mean_absolute_difference_in_changes_between_members_as_percent_of_their_mean_size": 9.0}}}]}